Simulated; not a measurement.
{"formula": "Ni3CuSi6", "space_group": "R-3m", "property": "orbital make-up of the electronic states", "method": {"name": "r²SCAN, with Löwdin's projections of the states", "program": "our DFT code", "known_error": "In our tests on 61 crystals, our DFT code and VASP agreed within 0.05 eV on a centre and 1 point on a share nine times in ten, but another choice of orbitals often changes a share by 10 to 60% of itself, and typically moves a centre by 0.1 eV, or by 0.3 for an early metal's d and 0.7 for a metal's p."}, "notes": ["Our DFT code projects the states on free atoms' orbitals, made orthogonal by Löwdin's method, and our own script averages over energy, so counts and shares are approximate.", "A shell's centre is the mean energy of the middle 80% of its filled states, over all its element's atoms, and its marks are the means around their 10% and 90% points. Its count includes its share of the bonds, so a formally empty shell has one too.", "Energies are from the Fermi level, and states are counted down to −12 eV, or −17 for Si 3p. A shell may have gaps between its marks, so its centre is a mean and needn't be a level. Weight in a distant band can pull a mark far out, and the centre too.", "Densities of states are of both spins, and are converged to about 5%, except beside narrow peaks and in dips. Those at the Fermi level are averaged over about 0.1 eV, so beside a steep edge they take in its tail.", "The rest of the states lies in shells that aren't named, such as most elements' outer s, or in no orbital, as between the atoms. Most metals' empty p shells aren't projected on, so their neighbours' counts and shares take in part of that weight."], "values": {"filled_shells": {"Ni 3d": {"electrons_per_atom": 8.9, "centre_eV": -3.62, "lower_mark_eV": -5.6, "upper_mark_eV": -2.0}, "Cu 3d": {"electrons_per_atom": 9.7, "centre_eV": -3.61, "lower_mark_eV": -4.8, "upper_mark_eV": -2.4}, "Si 3p": {"electrons_per_atom": 2.9, "centre_eV": -4.8, "lower_mark_eV": -9.7, "upper_mark_eV": -1.2}}, "states_at_the_fermi_level_per_eV_per_atom": 0.16, "mean_states_per_eV_per_atom_in_ranges_from_the_fermi_level": {"−1.5 to 0 eV": 0.3, "−0.3 to 0 eV": 0.17, "0 to 0.3 eV": 0.16, "0 to 1.5 eV": 0.27}, "shares_at_the_fermi_level_percent": {"Si 3p": 53, "Ni 3d": 22, "Cu 3d": 6, "the rest": 19}, "states_at_the_fermi_level_per_eV_per_atom_of_its_element": {"Ni 3d": 0.12, "Cu 3d": 0.092, "Si 3p": 0.14}}, "structure": {"cell": {"a": 3.722, "c": 32.752}, "sites": [["Ni", "3a", 0, 0, 0], ["Ni", "6c", 0, 0, 0.4277], ["Cu", "3b", 0, 0, 0.5], ["Si", "6c", 0, 0, 0.0719], ["Si", "6c", 0, 0, 0.2093], ["Si", "6c", 0, 0, 0.3585]], "relaxed_in": "r²SCAN", "starting_structure": "a guess, made by putting other elements into another crystal's structure, and relaxing or resizing it with learned potentials"}, "ground_state": {"method": "r²SCAN", "program": "our DFT code", "energy_above_hull_meV_per_atom": 12, "magnetic_order": "none"}, "notes_on_the_results": {"notes": ["Within 1.5 eV of the Fermi level the density of states, per eV and atom and averaged over about 0.1 eV, is highest (0.59) at the lower end of that range. Within 1.5 eV of the Fermi level it is lowest (0.16) at +0.20 eV."]}, "run_times": {"this_property": ["Our DFT code, r²SCAN single point with density of states (10 atoms, 11×11×11 k-mesh, 20×20×20 k-mesh for the density of states): 33 s on 16 vCPUs (AMD EPYC)."]}}